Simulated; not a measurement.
{"film": "amorphous In–Ga–Zn oxide (In:Ga:Zn = 5:1:3)", "defect": "one H in an oxygen vacancy", "series": "Single H atoms in oxygen vacancies in amorphous In–Ga–Zn oxide (In:Ga:Zn = 5:1:3), from site to site", "method": "Plane-wave PAW DFT in our DFT code, at the one k-point (¼, ¼, ¼) and at the film's own fixed lattice. r²SCAN found the structures, with the middle of a smooth cutoff at 330 eV in the searches and then at 540 eV. HSE06, DD-PBE0 and HISS are single points at those structures, at 510 eV. DD-PBE0 has 1/ε∞ = 0.255 of exact exchange, by the film's calculated ε∞, and HISS is a double range-separated hybrid. An even number of electrons was relaxed without spin, and then tested for a lower magnetic state in r²SCAN, but in the hybrids only at saddles with a narrow gap. \"HSE06, relaxed\" is no single point, but has each structure converged again in HSE06. At each charge DFT relaxed starting structures about the site, and for a full shell that stayed there a learned potential proposed more. The lowest form at the site was taken, which needn't be the lowest in the cell. Where hops were searched, it then settled, step by step, into any lower minimum that it reaches with its electrons kept, either over less than 0.2 eV or, if that minimum is no hop away, by a way no higher than its lowest hop. Values are for the settled form unless they say otherwise. Only forms with the H on metal were searched, and a hydroxyl beside trapped electrons may lie lower. Further electrons count as the defect's if a metal within 4.2 Å of the H has a good share of them, so their trap may be a new bond beside it. Some starts at −1 moved metals or an O by 1 to 3 Å to make room for one, and how fast such a form arises is unknown. The learned potential followed up only the first round of those starts, and only where that gave a new or lower form. A hop moves an O or H by over 1.5 Å to another site, or changes what an H is bonded to. It keeps any trapped electrons at every minimum and saddle on its way, and in r²SCAN has a barrier back of at least 0.15 eV. Its barrier is r²SCAN's highest saddle over the start, with no zero-point energy or correction for images. Where it has several, those within 0.1 eV of that one were tested too, and some lower ones, as where its prefactor is large. Its rate adds the waiting time over any of them that lengthens the wait by a quarter or more in some method. An untested one may still be the slowest. A rate is along that one way, and counts no time in any minimum but the start. A hop's end may fall further. A single hop may be undone, so these aren't the activation energies of diffusion. Climbing-image nudged elastic bands (NEBs) ran towards the likeliest neighbouring minima. A saddle was sought at each hump, and any that converged was relaxed down both sides, until saddles, or NEBs with no hump, joined the two ends, or a few rounds had run. The lowest hops found are given, with each sort of end in turn. Rates are from harmonic transition-state theory with quantum modes and no thermal expansion, times Skodje and Truhlar's tunnelling factor for a parabolic barrier. A prefactor is one saddle's rate divided by exp(−barrier/kT), so it includes the zero-point energy, which the barrier leaves out. Every method's rate has r²SCAN's prefactor, in which any other mode within 15 cm⁻¹ of zero counts as 15. The modes are the whole cell's, at the lower cutoff. Structures and charges are r²SCAN's. In, Ga and Zn count as bonded to O within 2.65, 2.35 and 2.5 Å, and to H within 2.45, 2.2 and 2.25. A bond to O is broken or made if it passes that by 0.15 Å on both sides. Coordinates are in Å from the O, the vacant site, the H or the middle of two H.", "film's_making": "The film is modelled by 6 cubic, periodic and stoichiometric cells of 168 atoms, with no surface and no hydrogen of their own. A learned potential cooled each from a melt, at 10 K/ps from 1,900 to 700 K, at no pressure. 2 more of this film's cells were dropped for beginning to crystallise. r²SCAN relaxed the cells to zero pressure, though a cube keeps a shear stress of about 1 GPa, and aged them: it put a vacancy (neutral, and +2) or a proton at each O, or a hydride beside each metal atom, relaxed, undid that and relaxed again, and kept any form that was over 0.04 eV lower with no O–O or metal–metal bond. A wider search can still find lower ones. A sputtered or ALD film isn't made so, and its structure may differ.", "known_errors": "At 34 sites r²SCAN's search was repeated with twice the effort and another seed. Of their 50 lowest barriers, 37 stayed within 0.05 eV. The rest moved by a median of 24%, and three several-fold, mostly as the defect began in another form. At the full cutoff and with opposite finite differences, 12 hops' r²SCAN prefactors moved by 0.08 of a decade (root mean square; 20%), but the harmonic approximation itself wasn't tested. Converged again in cells eight times as large, in r²SCAN at the lower cutoff, 61 barriers moved by 0.10 eV (root mean square; 12% of their mean), and most where the defect rearranges the film widely. Nine more had saddles whose filled level lay over r²SCAN's conduction edge or within 0.3 eV of it, and at least four of those ionised. Even with their electrons kept at the defect, the nine fell by 25% on average (17% in HSE06 at those structures), and two by over 75%. At the same structures, 31 r²SCAN barriers differed in VASP by 0.05 eV (root mean square; 6%). Against the RPA at the same structures, 36 barriers of defects with H were on average 12% lower in r²SCAN, and 7 to 8% in HSE06 and DD-PBE0, while HISS's scattered by 12%. For 24 of bare vacancies, the root mean square difference was 5% in HSE06 and DD-PBE0, 10% in r²SCAN and 14% in HISS.", "lab_check": "We found no measured barrier or rate that is known to be this defect's, so these values are unchecked. Models of films' anneals and transistors' drift that were built on like calculations have missed their tests against measurements.", "cell": {"atoms": "In40 Ga8 Zn24 O96", "side_Å": 12.89, "film's_density_g/cm³": 6.31}, "site": "cell 1, site 163 (In2Zn), an O that was chosen at random, apart from its cell's others", "charges": [{"charge": "+1", "start": {"vacant_O_site_in_the_perfect_film": {"its_metals_(and_how_many_O_each_has)": "Zn at 1.99 Å (5 O), In at 2.05 Å (5 O), In at 2.09 Å (6 O)", "Bader_charge_e": -1.27, "electron's_potential_energy_over_the_mean_at_O_eV": 0.61}, "hydrogen_is": "H on metal", "hydrogen": [{"nearest_O_Å": 2.801, "its_metals": "In at 1.89 Å (4 O), In at 2.06 Å (5 O)", "Bader_charge_e": -0.46}]}, "search": "48 relaxations at neighbouring places, 38 NEBs and 39 saddles", "hops": [{"hop": "H moves among the metals", "saddles_on_the_way": 1, "H_moves_Å": [4.93], "film's_change": {"furthest_move": "In by 0.59 Å", "move_over_0.5_Å": "1 In", "bonds_broken": "1 Zn–O", "bonds_made": "1 In–O and 2 Zn–O"}, "saddle": {"its_unstable_mode_moves_most": "H", "hydrogen": [{"nearest_O_Å": 2.252, "its_metals": "In at 1.81 Å (4 O), Zn at 1.90 Å (4 O)", "Bader_charge_e": -0.39}], "atoms_within_3.5_Å_of_the_moving_H_xyz": "H 0.00 0.00 0.00; In 1.37 0.82 -0.85; Zn -1.89 0.14 0.18; O -1.51 -0.73 -1.50; O 1.37 1.67 1.10; Ga 1.31 0.10 2.27; O 1.57 -1.08 -1.95; O -1.55 1.27 1.91; O 0.03 -1.15 2.63; In -0.25 -2.34 -1.75; O 2.80 -0.82 1.68; O -2.99 -1.02 1.31", "imaginary_wavenumber_cm⁻¹": 103}, "end": {"hydrogen_is": "H on metal", "hydrogen": [{"nearest_O_Å": 2.664, "its_metals": "In at 1.81 Å (5 O), Zn at 2.06 Å (4 O)", "Bader_charge_e": -0.42}]}, "end_over_the_start_eV": {"r²SCAN": 0.25, "HSE06": 0.32, "DD-PBE0": 0.32, "HISS": 0.41, "HSE06, relaxed": 0.32}, "barrier_eV": {"r²SCAN": 1.23, "HSE06": 1.2, "DD-PBE0": 1.21, "HISS": 1.25, "HSE06, relaxed": 1.23}, "barrier's_range_across_methods": {"eV": 0.04, "percent_of_their_mean": 4}, "zero-point_change_eV": 0.0, "rates": {"100 °C": {"prefactor_THz": 3.0, "log10_of_the_rate_per_second": {"r²SCAN": -4.2, "HSE06": -3.8, "DD-PBE0": -3.8, "HISS": -4.4, "HSE06, relaxed": -4.1}, "range_in_decades": 0.6, "H's_rate_over_D's": 1.0}, "250 °C": {"prefactor_THz": 3.2, "log10_of_the_rate_per_second": {"r²SCAN": 0.6, "HSE06": 0.9, "DD-PBE0": 0.9, "HISS": 0.5, "HSE06, relaxed": 0.7}, "range_in_decades": 0.4, "H's_rate_over_D's": 1.0}, "400 °C": {"prefactor_THz": 3.3, "log10_of_the_rate_per_second": {"r²SCAN": 3.3, "HSE06": 3.5, "DD-PBE0": 3.5, "HISS": 3.2, "HSE06, relaxed": 3.3}, "range_in_decades": 0.3, "H's_rate_over_D's": 1.0}}}, {"hop": "from H on metal to a hydroxyl", "saddles_on_the_way": 1, "H_moves_Å": [2.42], "film's_change": {"furthest_move": "In by 0.69 Å", "move_over_0.5_Å": "1 In and 1 Zn", "bonds_broken": "1 In–O and 1 Zn–O"}, "saddle": {"its_unstable_mode_moves_most": "H", "hydrogen": [{"nearest_O_Å": 1.45, "next_O_Å": 2.65, "between_those_O_Å": 3.25, "nearest_O's_metals": "Ga at 1.90 Å (4 O), In at 2.27 Å (5 O), Zn at 2.45 Å (5 O), In at 2.47 Å (6 O)", "its_metals": "In at 1.97 Å (4 O), Zn at 2.15 Å (5 O)", "Bader_charge_e": -0.03}], "atoms_within_3.5_Å_of_the_moving_H_xyz": "H 0.00 0.00 0.00; O 1.24 0.75 0.03; In -0.31 -1.94 0.08; Zn -0.66 1.53 1.36; O 0.52 -1.73 -1.94; In -2.35 0.49 -1.24; O -1.63 2.16 -0.21; O 0.38 -2.02 2.08; In 2.33 -0.22 1.76; O 0.71 0.86 2.73; O -0.79 0.90 -2.71; In 2.41 -0.59 -1.69; O 2.78 -1.54 0.20; Ga 2.30 2.24 -0.49; O -2.25 0.68 2.56", "imaginary_wavenumber_cm⁻¹": 1282}, "end": {"hydrogen_is": "a hydroxyl", "hydrogen": [{"nearest_O_Å": 0.973, "next_O_Å": 2.27, "between_those_O_Å": 3.15, "nearest_O's_metals": "Ga at 1.94 Å (4 O), In at 2.37 Å (6 O), In at 2.51 Å (6 O)", "Bader_charge_e": 0.59}], "trapped_electrons": {"of_the_highest_filled_level": "In with 3 O has 26% (and gains 0.82 e), In with 5 O has 9% (and gains 0.28 e)", "closest_of_those_metals": "In–In at 2.97 Å, against 3.68 in the perfect film"}}, "end_over_the_start_eV": {"r²SCAN": -0.04, "HSE06": -0.2, "DD-PBE0": -0.2, "HISS": -0.14, "HSE06, relaxed": -0.24}, "barrier_eV": {"r²SCAN": 1.29, "HSE06": 1.31, "DD-PBE0": 1.33, "HISS": 1.52, "HSE06, relaxed": 1.31}, "barrier's_range_across_methods": {"eV": 0.24, "percent_of_their_mean": 17}, "zero-point_change_eV": -0.06, "rates": {"100 °C": {"prefactor_THz": 650.0, "log10_of_the_rate_per_second": {"r²SCAN": -2.6, "HSE06": -2.9, "DD-PBE0": -3.1, "HISS": -5.8, "HSE06, relaxed": -2.9}, "range_in_decades": 3.2, "H's_rate_over_D's": 3.6}, "250 °C": {"prefactor_THz": 220.0, "log10_of_the_rate_per_second": {"r²SCAN": 1.9, "HSE06": 1.7, "DD-PBE0": 1.5, "HISS": -0.3, "HSE06, relaxed": 1.7}, "range_in_decades": 2.3, "H's_rate_over_D's": 2.1}, "400 °C": {"prefactor_THz": 160.0, "log10_of_the_rate_per_second": {"r²SCAN": 4.5, "HSE06": 4.4, "DD-PBE0": 4.2, "HISS": 2.8, "HSE06, relaxed": 4.4}, "range_in_decades": 1.8, "H's_rate_over_D's": 1.7}}}, {"hop": "H moves among the metals", "saddles_on_the_way": 1, "H_moves_Å": [3.17], "film's_change": {"furthest_move": "O by 1.43 Å", "move_over_0.5_Å": "1 O, 1 In and 2 Zn", "bonds_broken": "2 In–O and 2 Zn–O", "bonds_made": "1 In–O and 3 Zn–O"}, "saddle": {"its_unstable_mode_moves_most": "H", "hydrogen": [{"nearest_O_Å": 2.542, "its_metals": "Zn at 1.86 Å (4 O), In at 1.96 Å (5 O)", "Bader_charge_e": -0.46}], "atoms_within_3.5_Å_of_the_moving_H_xyz": "H 0.00 0.00 0.00; Zn -0.80 -0.97 1.37; In 1.94 -0.27 0.08; O 1.08 -1.93 1.26; O -1.61 0.65 -1.95; O -2.61 0.19 1.03; O 2.09 0.40 -2.01; O 2.12 0.47 2.01; In -0.85 2.60 -1.44; O -0.67 0.05 3.11; In -1.36 -1.70 -2.33; O 2.54 -2.12 -1.01", "imaginary_wavenumber_cm⁻¹": 66}, "end": {"hydrogen_is": "H on metal", "hydrogen": [{"nearest_O_Å": 2.515, "its_metals": "In at 1.77 Å (4 O), Zn at 1.89 Å (4 O)", "Bader_charge_e": -0.39}]}, "end_over_the_start_eV": {"r²SCAN": 0.73, "HSE06": 0.64, "DD-PBE0": 0.65, "HISS": 0.62, "HSE06, relaxed": 0.65}, "barrier_eV": {"r²SCAN": 1.31, "HSE06": 1.33, "DD-PBE0": 1.35, "HISS": 1.48, "HSE06, relaxed": 1.35}, "barrier's_range_across_methods": {"eV": 0.17, "percent_of_their_mean": 13}, "zero-point_change_eV": -0.05, "rates": {"100 °C": {"prefactor_THz": 31.0, "log10_of_the_rate_per_second": {"r²SCAN": -4.2, "HSE06": -4.5, "DD-PBE0": -4.7, "HISS": -6.5, "HSE06, relaxed": -4.7}, "range_in_decades": 2.3, "H's_rate_over_D's": 1.1}, "250 °C": {"prefactor_THz": 26.0, "log10_of_the_rate_per_second": {"r²SCAN": 0.8, "HSE06": 0.6, "DD-PBE0": 0.4, "HISS": -0.9, "HSE06, relaxed": 0.4}, "range_in_decades": 1.7, "H's_rate_over_D's": 1.1}, "400 °C": {"prefactor_THz": 23.0, "log10_of_the_rate_per_second": {"r²SCAN": 3.6, "HSE06": 3.4, "DD-PBE0": 3.3, "HISS": 2.3, "HSE06, relaxed": 3.3}, "range_in_decades": 1.3, "H's_rate_over_D's": 1.1}}}]}], "note_on_the_runs": "A run of rough relaxations has up to four, with the time of all and the steps of the longest.", "run_times": ["rough r²SCAN relaxations of a search, in our DFT code, 18 runs (168 atoms): 329 to 524 s each on 8 vCPUs (AMD EPYC).", "rough r²SCAN bands, with their saddles and descents, in our DFT code, 38 runs (168 atoms): 136 to 2,356 s each on 8 vCPUs (AMD EPYC).", "r²SCAN saddle search and single point, in our DFT code, 3 runs (168 atoms): 259 to 373 s each on 8 vCPUs (AMD EPYC).", "single points in HSE06, DD-PBE0, HISS, with the search for lower states, in our DFT code, 6 runs (168 atoms): 38 to 54 s each on one H200.", "HSE06 saddle search and single point, in our DFT code, 3 runs (168 atoms): 29 to 54 s each on one H200.", "r²SCAN relaxation and single point, in our DFT code, 3 runs (168 atoms): 210 to 291 s each on 8 vCPUs (AMD EPYC).", "HSE06 relaxation and single point, in our DFT code, 3 runs (168 atoms): 28 to 35 s each on one H200.", "the whole cell's rough r²SCAN force constants, by finite differences, in our DFT code, 4 runs (168 atoms): 177 to 245 s each on one H200."]}